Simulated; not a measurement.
{"formula": "Y2Ni3AuSi4", "space_group": "P-4m2", "property": "plasma frequency and Fermi velocity", "method": {"name": "r²SCAN", "program": "The DFT code and BoltzTraP2 26.3.1", "known_error": "In our tests on 28 metals, its plasma frequencies missed the measured ones by 13% in the median and were mostly too high, most of all in the magnets Fe and FeSn, at 1.7 and 2.6 times the measured."}, "notes": ["BoltzTraP2 interpolated the bands from 324 irreducible k-points. The sums over the Fermi surface are at 300 K, without spin–orbit coupling. The plasma frequency is Drude's, unscreened. All electrons are taken to have one mean free path λ, which isn't calculated. Correlations that make electrons heavier are left out."], "structure": {"cell": {"a": 4.001, "c": 9.659}, "sites": [["Y", "2g", 0, 0.5, 0.2604], ["Ni", "1a", 0, 0, 0], ["Ni", "2g", 0, 0.5, 0.6178], ["Au", "1b", 0.5, 0.5, 0], ["Si", "1c", 0.5, 0.5, 0.5], ["Si", "1d", 0, 0, 0.5], ["Si", "2g", 0, 0.5, 0.8522]], "relaxed_in": "r²SCAN", "starting_structure": "a guess, made by putting other elements into a known structure and scaling its cell"}, "values": {"plasma_frequency_eV": 4.92, "rms_fermi_velocity_1e5_m_per_s": 6.31, "resistivity_times_mean_free_path_1e-16_ohm_m2": 13.0, "lowest_plasma_frequency_eV": 3.95, "highest_plasma_frequency_eV": 5.35, "resistivity_times_mean_free_path_along_best_axis_1e-16_ohm_m2": 10.9, "resistivity_times_mean_free_path_along_worst_axis_1e-16_ohm_m2": 21.4}, "ground_state": {"method": "r²SCAN", "program": "dft", "energy_above_hull_meV_per_atom": 5, "magnetic_order": "none"}, "notes_on_the_results": {"notes": ["The plasma frequency is 5.35 eV in the ab plane and 3.95 along c, with a root mean square of 4.92. On their own k-mesh, these sums have 0.36 states per eV and atom at the Fermi level.", "The resistivity times λ is 10.9 × 10⁻¹⁶ Ω m² in the ab plane and 21.4 along c, with a harmonic mean of 13.0."]}, "run_times": {"this_property": ["r²SCAN single point with band energies (10 atoms, 294 k-points, bands at 60 k-points): 28 s on 4 vCPUs (AMD EPYC).", "r²SCAN single point with band energies, 4 runs (10 atoms, 294 k-points): from 11 s (bands at 135 k-points) to 22 s (bands at 320 k-points) on 16 vCPUs (AMD EPYC), summing to 70 s.", "BoltzTraP2, band interpolation and Boltzmann transport, 3 runs (10 atoms, 6 bands): from 5 s (60 irreducible k-points) to 7 s (324 irreducible k-points) on 4 vCPUs (AMD EPYC), summing to 17 s.", "Together these used 22 vCPU-minutes."]}}